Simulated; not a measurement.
{"formula": "La7GeN5", "space_group": "Cmcm", "property": "orbital make-up of the electronic states", "method": {"name": "r²SCAN, with Löwdin's projections of the states", "program": "our DFT code", "known_error": "In our tests on 61 crystals, our DFT code and VASP agreed within 0.05 eV on a centre and 1 point on a share nine times in ten, but another choice of orbitals often changes a share by 10 to 60% of itself, and typically moves a centre by 0.1 eV, or by 0.3 for an early metal's d and 0.7 for a metal's p."}, "notes": ["Our DFT code projects the states on free atoms' orbitals, made orthogonal by Löwdin's method, and our own script averages over energy, so counts and shares are approximate.", "A shell's centre is the mean energy of the middle 80% of its filled states, over all its element's atoms, and its marks are the means around their 10% and 90% points. Its count includes its share of the bonds, so a formally empty shell has one too.", "What a shell has below the lowest energy that is counted, as in the 2s bands of N, O and F, is left out, so its count can be short.", "Energies are from the Fermi level, and states are counted down to −12 eV, or −17 for Ge 4s. A shell may have gaps between its marks, so its centre is a mean and needn't be a level. Weight in a distant band can pull a mark far out, and the centre too.", "Densities of states are of both spins, and are converged to about 5%, except beside narrow peaks and in dips. Those at the Fermi level are averaged over about 0.1 eV, so beside a steep edge they take in its tail.", "The rest of the states lies in shells that aren't named, such as most elements' outer s, or in no orbital, as between the atoms. Most metals' empty p shells aren't projected on, so their neighbours' counts and shares take in part of that weight.", "The d shell of La is wide enough to take in part of the neighbours' states, so its weight in the filled states and at the Fermi level can be too high.", "The f shell of La is empty in the free atom, so its count is mixed in from other states, and its weight in the filled states and at the Fermi level depends much on the projection."], "caution": "The crystal's structure or ground state is in some doubt; see the notes after the results.", "values": {"filled_shells": {"La 5d": {"electrons_per_atom": 1.6, "centre_eV": -2.34, "lower_mark_eV": -3.8, "upper_mark_eV": -0.4}, "La 4f": {"electrons_per_atom": 0.2, "centre_eV": -2.25, "lower_mark_eV": -3.3, "upper_mark_eV": -0.6}, "Ge 4s": {"electrons_per_atom": 1.4, "centre_eV": -7.82, "lower_mark_eV": -8.0, "upper_mark_eV": -7.1}, "Ge 4p": {"electrons_per_atom": 2.9, "centre_eV": -1.55, "lower_mark_eV": -2.8, "upper_mark_eV": -0.8}, "N 2p": {"electrons_per_atom": 4.0, "centre_eV": -2.67, "lower_mark_eV": -3.5, "upper_mark_eV": -1.8}}, "states_at_the_fermi_level_per_eV_per_atom": 0.31, "mean_states_per_eV_per_atom_in_ranges_from_the_fermi_level": {"−1.5 to 0 eV": 0.32, "−0.3 to 0 eV": 0.3, "0 to 0.3 eV": 0.38, "0 to 1.5 eV": 0.54}, "shares_at_the_fermi_level_percent": {"La 5d": 75, "La 4f": 8, "Ge 4p": 7, "N 2p": 4, "the rest": 5}, "states_at_the_fermi_level_per_eV_per_atom_of_its_element": {"La 5d": 0.44, "La 4f": 0.046, "Ge 4s": 0.007, "Ge 4p": 0.3, "N 2p": 0.037}}, "structure": {"cell": {"a": 3.821, "b": 12.557, "c": 22.869}, "sites": [["La", "4c", 0, 0.4892, 0.25], ["La", "8f", 0, 0.0846, 0.6021], ["La", "8f", 0, 0.1794, 0.1627], ["La", "8f", 0, 0.3632, 0.5313], ["Ge", "4c", 0, 0.8038, 0.25], ["N", "4a", 0, 0, 0], ["N", "8f", 0, 0.2768, 0.0716], ["N", "8f", 0, 0.4484, 0.6403]], "relaxed_in": "r²SCAN", "starting_structure": "a guess, made by putting other elements into another crystal's structure, and relaxing or resizing it with learned potentials"}, "ground_state": {"method": "r²SCAN", "program": "our DFT code", "energy_above_hull_meV_per_atom": 8, "magnetic_order": "ferromagnetic", "kind_of_order_is_decided_in_this_method": false}, "notes_on_the_results": {"notes": ["Within 1.5 eV of the Fermi level the density of states, per eV and atom and averaged over about 0.1 eV, is highest (0.73) at +0.85 eV. Within 1.5 eV of the Fermi level it is lowest (0.11) at −0.75 eV.", "The remaining notes are on the crystal's structure and ground state.", "The magnetic order is undecided, since a rougher run with opposed spins, which are slight within the atomic spheres, ended near or below parallel spins and wasn't followed up. DFT often gives a metal weak moments that the real one lacks, so this one's may not be real."]}, "run_times": {"this_property": ["Our DFT code, r²SCAN single point with density of states (26 atoms, 300 k-points, 972-point k-mesh for the density of states, spin-polarised): 7.2 min on 16 vCPUs (AMD EPYC)."]}}